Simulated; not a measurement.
{"material": "P4/nmm AgLaOS(102) on Fm-3m Mg₂Sn(111)", "family": "junctions of semiconductors and insulators", "design": {"substrate": "Mg2Sn", "film": "AgLaOS", "fit": 1}, "method": "One abrupt interface between two stoichiometric slabs in vacuum, at 0 K, with the film strained to the substrate. Indices are on the axes of each space group's standard setting. Each crystal was relaxed beforehand in r²SCAN+rVV10 in VASP. The learned potential PET-MAD ranked its faces and endings, and with D3 chose the arrangement, and but for magnetic metals and some other magnets set the film's thinning and inner displacements and each slab's far face, which DFT holds as they are. r²SCAN+rVV10 in our DFT code (PAW, 480 eV, dipole correction) relaxed up to 6 Å on each side of the interface, and the same atoms of each slab alone, for up to three pairs of endings. The values are those of the pair with the highest work of separation less the cost of its two cuts, which is the potential's less what the bare slabs gain in DFT. Band edges are those of the unstrained bulk crystals in HSE06, plus any spin–orbit shift from r²SCAN in VASP, lined up by the atoms' potentials in each slab's middle, and followed to the interface along any field there.", "check_against_measurements": {"summary": "The valence offsets were compared with published measurements on 103 pairs, whatever face was measured, and the conduction offsets on 40, many of them derived from measured gaps. They were 0.91 and 0.93 eV off (root mean square). Half of the valence offsets were within 0.38 eV, but 19 missed by over 1 eV, and the worst by 3.9 eV. Sorted afterwards, those with a face that is said to be made neutral by a partly filled plane, or with a warning of a field, did no better than predicting no change, and those with a gap of over 6 eV were about 1.2 eV off. The work and the dipole are unchecked. About a fifth of the library was added after this comparison: most of its magnets, ordered alloys and semimetals, every crystal of over 24 atoms, and those with Pr, Nd or a noble gas.", "properties": {"valence offset": {"bar": "missed, with a mean error in a change of 0.92 eV, against a bar of 0.35 and 1.76 for predicting no change", "least_change_taken_as_resolved": "0.95 eV"}, "conduction offset": {"bar": "missed, with a mean error in a change of 0.70 eV, against a bar of 0.35 and 1.42 for predicting no change", "least_change_taken_as_resolved": "0.95 eV"}}}, "known_limit": "Our DFT code often warns that a k-mesh, which is shifted off Γ, lacks the crystal's symmetry. For 107 bulk crystals with that warning, the HSE06 gaps were within 0.1 eV of VASP's. Its effect on the slabs is untested.", "warnings": ["Nothing tests how far the two crystals would react in time, or whether this interface could be grown. Other faces, endings or oxygen contents can give very different values."], "caution": "Some of these results are doubtful; see the notes after them.", "substrate": {"formula": "Mg2Sn", "space_group": "Fm-3m", "lattice_lengths_A": [6.737, 6.737, 6.737], "face": "(111)", "cells_in_the_ending": 1, "outer_planes_before_relaxing": "Mg, Sn at 1.0 Å, Mg at 1.9 Å", "on_the_relaxed_bare_face": "each element's outermost atom lies at a depth of 0.0 Å for Mg and 0.6 Å for Sn", "hse06_gap_eV": 0.04, "r2scan_rvv10_gap_without_spin_orbit_coupling_eV": 0.2, "spin_orbit_coupling_included": true, "bare_ionisation_energy_eV": 3.21, "bare_electron_affinity_eV": 3.17}, "film": {"formula": "AgLaOS", "space_group": "P4/nmm", "lattice_lengths_A": [4.052, 4.052, 9.009], "face": "(102)", "cells_in_the_ending": 1, "outer_planes_before_relaxing": "AgO, S at 0.3 Å, La₂ at 0.8 Å, S at 1.2 Å", "on_the_relaxed_bare_face": "each element's outermost atom lies at a depth of 0.0 Å for O, 0.2 Å for Ag, 0.2 Å for S and 0.7 Å for La", "note": "The lattice lengths are the unstrained crystal's, and the bare levels the strained film's.", "hse06_gap_eV": 2.39, "r2scan_rvv10_gap_without_spin_orbit_coupling_eV": 1.77, "spin_orbit_coupling_included": true, "bare_ionisation_energy_eV": 5.05, "bare_electron_affinity_eV": 2.66}, "fit": "2 cells of AgLaOS(102) on 5 of Mg₂Sn(111), with [010] along [1-21], in 98.3 Å² and 186 atoms; the film is strained by +1.8% and −1.7% in the plane and +0.1% along its normal", "values": {"valence_offset_eV": -2.3, "conduction_offset_eV": 0.05, "work_of_separation_J_per_m2": 1.11, "shortest_distance_across_A": 1.97, "interface_dipole_eV": -0.46, "alignment": "between types I and II, as the two conduction edges are nearly level"}, "standard_errors": {"valence_offset_eV": 0.2, "conduction_offset_eV": 0.2, "interface_dipole_eV": 0.2}, "definitions": {"valence_offset_eV": "The film's valence edge less the substrate's.", "conduction_offset_eV": "The film's conduction edge less the substrate's.", "work_of_separation_J_per_m2": "The energy to part the interface into two relaxed slabs, with the film still strained.", "shortest_distance_across_A": "The shortest distance between an atom of the substrate and one of the film.", "interface_dipole_eV": "How far joining raises the film's levels against the substrate's, from where a common vacuum level puts them.", "standard_errors": "Rough allowances for tied endings, a field in a slab, charge in r²SCAN's bands or a semimetal's gap on the k-mesh. They aren't statistical, and leave out the method's own error."}, "search": ["the learned potential PET-MAD, with D3's dispersion, relaxed 32 placings, and has a work of separation of 1.16 J/m² for this one", "Mg₂Sn ends, before relaxing and in one cell of its face, in Mg, Sn at 1.0 Å, Mg at 1.9 Å", "AgLaOS ends, before relaxing and in one cell of its face, in AgO, S at 0.3 Å, La₂ at 0.8 Å, S at 1.2 Å"], "other_endings": [], "bonding": "shortest distance across 1.97 Å (O–Mg, the film's atom first); contacts within 1.17 times their covalent radii and 0.7 Å of both atoms' shortest: O–Mg 2.0 per nm² at 1.97–2.07 Å, S–Mg 3.1 per nm² at 2.49–2.59 Å, Ag–Mg 6.1 per nm² at 2.69–3.30 Å, Ag–Sn 3.1 per nm² at 2.77–2.89 Å, La–Mg 1.0 per nm² at 3.62 Å, La–Sn 3.1 per nm² at 3.86–4.05 Å", "structure": {"cell_A": [[0.0, 8.252, 0.0], [-11.91, -4.126, 0.0], [0.0, 0.0, 53.76]], "symbols": "Mg Sn Mg Mg Sn Mg Mg Sn Mg Mg Sn Mg Mg Sn Mg Mg Sn Mg Mg Sn Mg Mg Sn Mg Mg Sn Mg Mg Sn Mg Mg Sn Mg Mg Sn Mg Mg Sn Mg Mg Sn Mg Mg Sn Mg Mg Sn Mg Mg Sn Mg Mg Sn Mg Mg Sn Mg Mg Sn Mg Mg Sn Mg Mg Sn Mg Mg Sn Mg Mg Sn Mg Mg Sn Mg Mg Sn Mg Mg Sn Mg Mg Sn Mg Mg Sn Mg Mg Sn Mg Ag O S La La S Ag O Ag O S La La S Ag O Ag O S La La S Ag O Ag O S La La S Ag O Ag O S La La S Ag O Ag O S La La S Ag O Ag O S La La S Ag O Ag O S La La S Ag O Ag O S La La S Ag O Ag O S La La S Ag O Ag O S La La S Ag O Ag O S La La S Ag O", "substrate_atoms": 90, "positions_from_the_learned_potential_A": [[-9.53, -0.0, 7.12], [-7.15, 1.37, 7.77], [-9.53, 2.75, 8.85], [-7.14, 1.37, 10.74], [-9.53, 2.75, 11.74], [-9.53, 0.0, 12.72], [-9.53, 2.75, 14.66], [-9.53, 0.0, 15.63], [-7.15, 1.38, 16.61], [-9.53, 0.0, 18.55], [-7.15, 1.38, 19.52], [-9.53, 2.75, 20.5], [-7.15, 1.38, 22.44], [-9.53, 2.75, 23.41], [-9.54, 0.01, 24.44], [-9.58, 2.72, 26.31], [-9.55, 0.08, 27.38], [-8.0, 2.14, 29.35], [-4.76, -0.0, 7.12], [-2.38, 1.37, 7.77], [-4.76, 2.75, 8.85], [-2.38, 1.37, 10.74], [-4.76, 2.75, 11.74], [-4.76, 0.0, 12.72], [-4.76, 2.75, 14.66], [-4.76, 0.0, 15.63], [-2.38, 1.38, 16.61], [-4.76, 0.0, 18.55], [-2.38, 1.38, 19.52], [-4.76, 2.75, 20.5], [-2.38, 1.38, 22.44], [-4.76, 2.75, 23.41], [-4.74, -0.02, 24.5], [-4.8, 2.64, 26.38], [-4.67, 0.04, 27.46], [-2.12, 1.37, 28.22], [-7.14, 4.13, 7.12], [-4.76, 5.5, 7.77], [-7.14, -1.38, 8.85], [-4.76, 5.5, 10.74], [-7.15, -1.38, 11.74], [-7.15, 4.13, 12.72], [-7.15, -1.38, 14.66], [-7.15, 4.13, 15.63], [-4.76, 5.5, 16.61], [-7.15, 4.13, 18.55], [-4.76, 5.5, 19.52], [-7.15, -1.38, 20.5], [-4.76, 5.5, 22.44], [-7.15, -1.38, 23.41], [-7.15, 4.13, 24.38], [-7.29, -1.3, 26.23], [-7.26, 4.12, 27.28], [-4.85, 5.5, 27.54], [-11.91, 4.13, 7.12], [-9.53, -2.75, 7.77], [-11.91, -1.38, 8.85], [-9.53, -2.75, 10.74], [-11.91, -1.38, 11.74], [0.0, 0.0, 12.72], [-11.91, -1.38, 14.66], [0.0, 0.0, 15.63], [-9.53, -2.75, 16.61], [0.0, 0.0, 18.55], [-9.53, -2.75, 19.52], [-11.91, -1.38, 20.5], [-9.53, -2.75, 22.44], [-0.0, 2.75, 23.41], [-0.0, 8.25, 24.41], [-11.89, -1.36, 26.36], [-11.86, 4.07, 27.27], [-9.66, -2.67, 28.36], [-2.38, 4.13, 7.12], [-0.0, 5.5, 7.77], [-2.38, 6.87, 8.85], [-11.91, 1.37, 10.74], [-2.38, 6.88, 11.74], [-2.38, 4.13, 12.72], [-2.38, 6.88, 14.66], [-2.38, 4.13, 15.63], [-0.0, 5.5, 16.61], [-2.38, 4.13, 18.55], [0.0, 5.5, 19.52], [-2.38, 6.88, 20.5], [0.0, 5.5, 22.44], [-2.38, 6.88, 23.41], [-2.4, 4.11, 24.48], [-2.29, 6.86, 26.35], [-2.41, 4.08, 27.37], [-0.16, 5.62, 28.57], [-10.46, -0.64, 46.36], [-4.52, 3.5, 46.64], [-7.85, 3.49, 46.37], [-2.32, 3.5, 45.9], [-5.42, 5.56, 45.93], [-11.85, 1.43, 45.8], [-8.95, 1.43, 45.21], [-3.22, 5.56, 45.17], [-7.81, 3.49, 43.69], [-1.88, 3.5, 43.65], [-5.2, 3.5, 43.35], [-11.51, -0.63, 43.01], [-2.78, 5.56, 42.82], [-9.11, 1.43, 42.54], [-6.49, 5.56, 42.18], [-0.51, 5.56, 42.21], [-5.13, 3.5, 40.69], [-11.08, -0.63, 40.69], [-2.51, 3.51, 40.35], [-8.83, 3.49, 40.0], [-0.07, 5.56, 39.89], [-6.4, 5.55, 39.53], [-3.77, 5.57, 39.18], [-9.74, 1.43, 39.2], [-2.47, 3.5, 37.67], [-8.42, 3.49, 37.68], [-11.76, -0.62, 37.33], [-6.17, 3.49, 36.99], [-9.32, 1.43, 36.87], [-3.73, 5.55, 36.52], [-1.11, 5.57, 36.17], [-7.07, 5.56, 36.18], [-11.7, -0.54, 34.7], [-5.74, 3.48, 34.64], [-9.05, -0.55, 34.34], [-3.5, 3.48, 34.05], [-6.64, 5.55, 33.86], [-1.02, 5.56, 33.46], [-10.18, 1.34, 33.03], [-4.34, 5.53, 33.17], [-8.93, 3.83, 31.7], [-3.06, 3.48, 31.64], [-6.53, 3.06, 31.21], [-0.83, 3.44, 31.08], [-3.77, 5.59, 30.93], [-10.2, 1.76, 30.51], [-6.96, 5.17, 29.81], [-1.39, 5.63, 30.22], [-10.46, 3.49, 46.36], [-4.52, -0.63, 46.64], [-7.85, -0.64, 46.37], [-2.32, -0.63, 45.9], [-5.42, 1.43, 45.93], [-11.85, -2.7, 45.8], [-8.95, -2.7, 45.21], [-3.22, 1.43, 45.17], [-7.81, -0.63, 43.69], [-1.88, -0.63, 43.65], [-5.2, -0.63, 43.35], [-11.51, 3.49, 43.01], [-2.78, 1.43, 42.82], [-9.11, -2.69, 42.54], [-6.49, 1.44, 42.18], [-0.51, 1.43, 42.21], [-5.13, -0.62, 40.69], [-11.08, 3.49, 40.69], [-2.51, -0.62, 40.35], [-8.83, -0.63, 40.0], [-0.07, 1.43, 39.89], [-6.4, 1.42, 39.53], [-3.77, 1.45, 39.18], [-9.74, -2.7, 39.2], [-2.47, -0.62, 37.67], [-8.42, -0.63, 37.68], [-11.76, 3.51, 37.33], [-6.17, -0.63, 36.99], [-9.32, -2.69, 36.87], [-3.73, 1.42, 36.52], [-1.11, 1.45, 36.17], [-7.07, 1.43, 36.18], [-11.63, 3.44, 34.64], [-5.72, -0.66, 34.66], [-9.07, 3.51, 34.34], [-3.47, -0.66, 34.07], [-6.67, 1.4, 33.87], [-1.04, 1.44, 33.48], [-10.26, -2.54, 33.35], [-4.38, 1.39, 33.21], [-8.9, -0.42, 31.03], [-3.0, -0.63, 31.68], [-6.42, -0.92, 31.29], [-0.72, 7.75, 31.09], [-4.07, 1.37, 30.95], [-10.37, -2.53, 30.71], [-7.09, -0.48, 28.78], [-1.81, 1.43, 30.16]], "relaxed_positions_A": [[-9.53, -0.0, 7.12], [-7.15, 1.37, 7.77], [-9.53, 2.75, 8.85], [-7.14, 1.37, 10.74], [-9.53, 2.75, 11.74], [-9.53, 0.0, 12.72], [-9.53, 2.75, 14.66], [-9.53, 0.0, 15.63], [-7.15, 1.38, 16.61], [-9.53, 0.0, 18.55], [-7.15, 1.38, 19.52], [-9.53, 2.75, 20.5], [-7.15, 1.38, 22.44], [-9.53, 2.75, 23.41], [-9.54, 0.01, 24.41], [-9.57, 2.72, 26.31], [-9.57, 0.09, 27.42], [-8.0, 2.11, 29.31], [-4.76, -0.0, 7.12], [-2.38, 1.37, 7.77], [-4.76, 2.75, 8.85], [-2.38, 1.37, 10.74], [-4.76, 2.75, 11.74], [-4.76, 0.0, 12.72], [-4.76, 2.75, 14.66], [-4.76, 0.0, 15.63], [-2.38, 1.38, 16.61], [-4.76, 0.0, 18.55], [-2.38, 1.38, 19.52], [-4.76, 2.75, 20.5], [-2.38, 1.38, 22.44], [-4.76, 2.75, 23.41], [-4.74, -0.02, 24.48], [-4.82, 2.62, 26.39], [-4.63, 0.02, 27.5], [-2.11, 1.37, 28.19], [-7.14, 4.13, 7.12], [-4.76, 5.5, 7.77], [-7.14, -1.38, 8.85], [-4.76, 5.5, 10.74], [-7.15, -1.38, 11.74], [-7.15, 4.13, 12.72], [-7.15, -1.38, 14.66], [-7.15, 4.13, 15.63], [-4.76, 5.5, 16.61], [-7.15, 4.13, 18.55], [-4.76, 5.5, 19.52], [-7.15, -1.38, 20.5], [-4.76, 5.5, 22.44], [-7.15, -1.38, 23.41], [-7.15, 4.14, 24.35], [-7.34, -1.32, 26.21], [-7.26, 4.13, 27.31], [-4.84, 5.5, 27.4], [-11.91, 4.13, 7.12], [-9.53, -2.75, 7.77], [-11.91, -1.38, 8.85], [-9.53, -2.75, 10.74], [-11.91, -1.38, 11.74], [0.0, 0.0, 12.72], [-11.91, -1.38, 14.66], [0.0, 0.0, 15.63], [-9.53, -2.75, 16.61], [0.0, 0.0, 18.55], [-9.53, -2.75, 19.52], [-11.91, -1.38, 20.5], [-9.53, -2.75, 22.44], [0.0, 2.75, 23.41], [-0.0, 8.25, 24.4], [-11.9, -1.36, 26.36], [-11.83, 4.07, 27.29], [-9.66, -2.65, 28.33], [-2.38, 4.13, 7.12], [-0.0, 5.5, 7.77], [-2.38, 6.87, 8.85], [-11.91, 1.37, 10.74], [-2.38, 6.88, 11.74], [-2.38, 4.13, 12.72], [-2.38, 6.88, 14.66], [-2.38, 4.13, 15.63], [0.0, 5.5, 16.61], [-2.38, 4.13, 18.55], [0.0, 5.5, 19.52], [-2.38, 6.88, 20.5], [0.0, 5.5, 22.44], [-2.38, 6.88, 23.41], [-2.4, 4.11, 24.44], [-2.26, 6.86, 26.34], [-2.43, 4.08, 27.37], [-0.17, 5.61, 28.52], [-10.44, -0.64, 46.37], [-4.5, 3.5, 46.65], [-7.83, 3.49, 46.38], [-2.3, 3.5, 45.91], [-5.4, 5.56, 45.94], [-11.83, 1.43, 45.81], [-8.93, 1.43, 45.22], [-3.2, 5.56, 45.18], [-7.79, 3.49, 43.7], [-1.86, 3.49, 43.66], [-5.18, 3.5, 43.36], [-11.49, -0.63, 43.02], [-2.76, 5.56, 42.83], [-9.09, 1.43, 42.55], [-6.47, 5.56, 42.19], [-0.5, 5.56, 42.22], [-5.12, 3.5, 40.7], [-11.06, -0.63, 40.7], [-2.49, 3.5, 40.36], [-8.82, 3.49, 40.01], [-0.05, 5.56, 39.9], [-6.38, 5.55, 39.54], [-3.76, 5.57, 39.19], [-9.72, 1.43, 39.21], [-2.45, 3.5, 37.68], [-8.4, 3.49, 37.69], [-11.74, -0.62, 37.34], [-6.15, 3.49, 37.0], [-9.3, 1.43, 36.88], [-3.71, 5.55, 36.53], [-1.09, 5.57, 36.18], [-7.06, 5.56, 36.19], [-11.69, -0.56, 34.67], [-5.72, 3.48, 34.65], [-9.07, -0.56, 34.39], [-3.49, 3.48, 34.0], [-6.64, 5.55, 33.85], [-1.03, 5.56, 33.5], [-10.17, 1.32, 33.05], [-4.35, 5.53, 33.14], [-8.94, 3.78, 31.7], [-3.04, 3.5, 31.61], [-6.54, 3.07, 31.21], [-0.83, 3.44, 31.02], [-3.79, 5.6, 30.87], [-10.2, 1.74, 30.55], [-7.04, 5.22, 29.85], [-1.38, 5.62, 30.2], [-10.44, 3.49, 46.37], [-4.5, -0.63, 46.65], [-7.83, -0.64, 46.38], [-2.3, -0.63, 45.91], [-5.4, 1.43, 45.94], [-11.83, -2.7, 45.81], [-8.93, -2.7, 45.22], [-3.2, 1.43, 45.18], [-7.79, -0.63, 43.7], [-1.86, -0.63, 43.66], [-5.18, -0.63, 43.36], [-11.49, 3.49, 43.02], [-2.76, 1.43, 42.83], [-9.09, -2.7, 42.55], [-6.47, 1.44, 42.19], [-0.5, 1.43, 42.22], [-5.12, -0.62, 40.7], [-11.06, 3.49, 40.7], [-2.49, -0.62, 40.36], [-8.82, -0.63, 40.01], [-0.05, 1.43, 39.9], [-6.38, 1.42, 39.54], [-3.76, 1.45, 39.19], [-9.72, -2.7, 39.21], [-2.45, -0.62, 37.68], [-8.4, -0.63, 37.69], [-11.74, 3.5, 37.34], [-6.15, -0.63, 37.0], [-9.3, -2.69, 36.88], [-3.71, 1.42, 36.53], [-1.09, 1.45, 36.18], [-7.06, 1.43, 36.19], [-11.64, 3.46, 34.61], [-5.71, -0.66, 34.67], [-9.08, 3.52, 34.38], [-3.47, -0.65, 34.02], [-6.66, 1.4, 33.86], [-1.04, 1.45, 33.51], [-10.23, -2.56, 33.32], [-4.37, 1.4, 33.19], [-8.87, -0.44, 30.98], [-3.0, -0.63, 31.64], [-6.4, -0.9, 31.32], [-0.72, 7.75, 31.04], [-4.06, 1.38, 30.91], [-10.35, -2.56, 30.72], [-7.06, -0.48, 28.75], [-1.79, 1.44, 30.13]], "largest_force_eV_per_A": 0.013}, "notes_on_the_results": {"warnings": ["r²SCAN all but closes Mg₂Sn's gap, so its edges are less sure.", "In r²SCAN's narrower gaps the two crystals' bands overlap, so charge that passes between them may make the offsets too small.", "The joined cell has rearranged, moving an atom of Mg in Mg₂Sn by 1.5 Å and an atom of Ag in AgLaOS by 2.5 Å, and another search could end elsewhere."]}, "run_times": ["structure search with the learned potential PET-MAD and D3 (186 atoms): 421 s on 16 vCPUs (AMD EPYC).", "r²SCAN+rVV10 potentials and edges of a bulk crystal in our DFT code, 2 runs (3 to 8 atoms): 4 to 13 s each on 16 vCPUs (AMD EPYC, Intel Xeon).", "HSE06 band edges of a bulk crystal in our DFT code, 2 runs (3 to 8 atoms): 6 to 17 s each on 16 vCPUs (AMD EPYC, Intel Xeon).", "r²SCAN+rVV10 relaxation of a slab in our DFT code, 3 runs (90 to 186 atoms): 75 to 953 s each on 16 vCPUs (Intel Xeon).", "r²SCAN+rVV10 single point of a slab in our DFT code, 3 runs (90 to 186 atoms): 97 to 503 s each on 16 vCPUs (Intel Xeon)."]}